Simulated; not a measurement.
{"series": "Wet etching by HF₂⁻, with 3 further water molecules: Si–Cl, with OH or OSiH₃ on the centre", "what_changes": "the number of OSiH₃ groups on the centre", "about": "These values are gathered from the members' own records, and the series may have further members that aren't given here. A pair of members is compared in the methods that have both. The methods disagree on it if two put it in opposite orders, each by more than any stated margin, and it's otherwise too close to tell if one is within that margin. Signs are counted likewise. A percentage is null where the mean size is within the margin. Agreement between methods doesn't show that they're right.", "quantities": [{"quantity": "the free-energy barrier at 25 °C, in kJ/mol, as the largest rise from the separate reactants, their complex or an intermediate", "methods_and_checks": ["Each cluster is a free molecule, whose name gives the bond that breaks after a dash, or as atoms 1 and 2 of its SMILES, and one step's rate isn't a film's etch rate. The functionals' values are def2-TZVPD single points by PySCF 2.15.1, in SMD water unless another continuum is named, on B3LYP-D4's structures, which a learned potential proposed, and with B3LYP-D4's vibrations. Any CCSD(T) is Psi4 1.11's DLPNO, with MP2's correction to the basis limit and ωB97M-V's solvation. The separate reactants are the cluster alone, and the etchant with its waters, each at 1 mol/L but for water, which is pure. Every method's barrier is along the path whose top is the lowest found by ωB97M-V, though it may start from a minimum beside that path, and every method's highest free energy is on that same path, which needn't be the lowest by the other methods. These calculations missed their check against measurements. ωB97M-V's barriers are 13 kJ/mol (17%) off on average for molecules in water, and order 49 of 53 clearly different pairs rightly, but its differences are about as far off as the measured ones are large. Against films' etch rates it's 27 kJ/mol (30%) off for Si, Ge and their compounds, and 44 (54%) too low for metals' oxides. It orders only 24 of 35 clear pairs of films rightly, and wrongly makes nitride faster than silica in dilute HF, and Ge slower than Si in H₂O₂."], "members": [{"member": "Si(OH)₃–Cl", "note": "Associative.", "ωB97M-V": 35.2, "PBE0-D3(BJ)": 40.9, "r²SCAN-D4": 30.5, "LC-ωPBE-D3(BJ)": 48.0, "CCSD(T)": 42.7, "ωB97M-V in C-PCM": 28.7}, {"member": "Si(OSiH₃)(OH)₂–Cl", "note": "Associative.", "ωB97M-V": 35.3, "PBE0-D3(BJ)": 40.6, "r²SCAN-D4": 30.4, "LC-ωPBE-D3(BJ)": 46.6, "CCSD(T)": 44.0, "ωB97M-V in C-PCM": 29.4}, {"member": "Si(OSiH₃)₂(OH)–Cl", "note": "Direct.", "ωB97M-V": 45.7, "PBE0-D3(BJ)": 52.1, "LC-ωPBE-D3(BJ)": 56.1, "ωB97M-V in C-PCM": 40.3}, {"member": "Si(OSiH₃)₃–Cl", "note": "Associative.", "ωB97M-V": 49.0, "PBE0-D3(BJ)": 57.5, "r²SCAN-D4": 43.8, "LC-ωPBE-D3(BJ)": 59.5, "ωB97M-V in C-PCM": 47.5}]}, {"quantity": "the path's highest free energy above the separate reactants at 25 °C, in kJ/mol", "methods_and_checks": ["Each cluster is a free molecule, whose name gives the bond that breaks after a dash, or as atoms 1 and 2 of its SMILES, and one step's rate isn't a film's etch rate. The functionals' values are def2-TZVPD single points by PySCF 2.15.1, in SMD water unless another continuum is named, on B3LYP-D4's structures, which a learned potential proposed, and with B3LYP-D4's vibrations. Any CCSD(T) is Psi4 1.11's DLPNO, with MP2's correction to the basis limit and ωB97M-V's solvation. The separate reactants are the cluster alone, and the etchant with its waters, each at 1 mol/L but for water, which is pure. Every method's barrier is along the path whose top is the lowest found by ωB97M-V, though it may start from a minimum beside that path, and every method's highest free energy is on that same path, which needn't be the lowest by the other methods. These calculations missed their check against measurements. ωB97M-V's barriers are 13 kJ/mol (17%) off on average for molecules in water, and order 49 of 53 clearly different pairs rightly, but its differences are about as far off as the measured ones are large. Against films' etch rates it's 27 kJ/mol (30%) off for Si, Ge and their compounds, and 44 (54%) too low for metals' oxides. It orders only 24 of 35 clear pairs of films rightly, and wrongly makes nitride faster than silica in dilute HF, and Ge slower than Si in H₂O₂."], "members": [{"member": "Si(OH)₃–Cl", "ωB97M-V": 35.2, "PBE0-D3(BJ)": 40.9, "r²SCAN-D4": 30.5, "LC-ωPBE-D3(BJ)": 48.0, "CCSD(T)": 42.7, "ωB97M-V in C-PCM": 28.7}, {"member": "Si(OSiH₃)(OH)₂–Cl", "ωB97M-V": 35.3, "PBE0-D3(BJ)": 40.6, "r²SCAN-D4": 30.4, "LC-ωPBE-D3(BJ)": 46.6, "CCSD(T)": 44.0, "ωB97M-V in C-PCM": 29.4}, {"member": "Si(OSiH₃)₂(OH)–Cl", "ωB97M-V": 45.7, "PBE0-D3(BJ)": 52.1, "LC-ωPBE-D3(BJ)": 56.1, "ωB97M-V in C-PCM": 40.3}, {"member": "Si(OSiH₃)₃–Cl", "ωB97M-V": 49.0, "PBE0-D3(BJ)": 57.5, "r²SCAN-D4": 43.8, "LC-ωPBE-D3(BJ)": 59.5, "ωB97M-V in C-PCM": 47.5}]}]}